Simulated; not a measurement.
{"formula": "Zr6IrGa2", "space_group": "P-62m", "property": "plasma frequency and Fermi velocity", "method": {"name": "r²SCAN", "program": "The DFT code and BoltzTraP2 26.3.1", "known_error": "In our tests on 28 metals, its plasma frequencies missed the measured ones by 13% in the median and were mostly too high, most of all in the magnets Fe and FeSn, at 1.7 and 2.6 times the measured."}, "notes": ["BoltzTraP2 interpolated the bands from 120 irreducible k-points. The sums over the Fermi surface are at 300 K, without spin–orbit coupling. The plasma frequency is Drude's, unscreened. All electrons are taken to have one mean free path λ, which isn't calculated. Correlations that make electrons heavier are left out."], "values": {"plasma_frequency_eV": 3.8, "rms_fermi_velocity_1e5_m_per_s": 3.13, "resistivity_times_mean_free_path_1e-16_ohm_m2": 11.9, "lowest_plasma_frequency_eV": 2.59, "highest_plasma_frequency_eV": 5.46, "resistivity_times_mean_free_path_along_best_axis_1e-16_ohm_m2": 6.7, "resistivity_times_mean_free_path_along_worst_axis_1e-16_ohm_m2": 19.6}, "structure": {"cell": {"a": 7.893, "c": 3.42}, "sites": [["Zr", "3f", 0.4041, 0, 0], ["Zr", "3g", 0.74, 0, 0.5], ["Ir", "1a", 0, 0, 0], ["Ga", "2d", "1/3", "2/3", 0.5]], "relaxed_in": "r²SCAN", "starting_structure": "a guess, made by putting other elements into another crystal's structure, and relaxing or resizing it with learned potentials"}, "ground_state": {"method": "r²SCAN", "program": "dft", "energy_above_hull_meV_per_atom": 31, "magnetic_order": "none"}, "notes_on_the_results": {"notes": ["The plasma frequency is 2.59 eV in the ab plane and 5.46 along c, with a root mean square of 3.80. On their own k-mesh, these sums have 1.15 states per eV and atom at the Fermi level.", "The resistivity times λ is 19.6 × 10⁻¹⁶ Ω m² in the ab plane and 6.70 along c, with a harmonic mean of 11.9."]}, "run_times": {"this_property": ["r²SCAN single point with band energies (9 atoms, 300 k-points, bands at 56 k-points): 21 s on 4 vCPUs (AMD EPYC).", "r²SCAN single point with band energies, 2 runs (9 atoms, 300 k-points): 12 s (bands at 120 k-points) and 20 s (bands at 320 k-points) on 16 vCPUs (AMD EPYC).", "BoltzTraP2, band interpolation and Boltzmann transport, 2 runs (9 atoms, 9 bands): 5 s (56 irreducible k-points) and 5 s (120 irreducible k-points) on 4 vCPUs (AMD EPYC).", "Together these used 11 vCPU-minutes."]}}